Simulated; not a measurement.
{"series": "Core-level shifts of the host's atoms around a guest on a site of Ti in anatase TiO₂", "what_changes": "the guest and the charge, and with them at times the shape or the kind of site", "about": "These values are gathered from the members' own records, and the series may have further members that aren't given here. A pair of members is compared in the methods that have both. The methods disagree on it if two put it in opposite orders, each by more than any stated margin, and it's otherwise too close to tell if one is within that margin. Signs are counted likewise. A percentage is null where the mean size is within the margin. Agreement between methods doesn't show that they're right.", "quantities": [{"quantity": "the O 1s shift of any O that is bonded to H, or else of the defect's own O, or else of the one whose bonds it changes most, or if our count of bonds finds none, of the one within 5.5 Å that has the largest initial-state shift, against its own site in the perfect crystal (or, if it's on none, the mean of the sites), in eV", "methods_and_checks": ["Each is a ΔSCF shift in VASP, with a whole core hole, on r²SCAN's structure in a cell of 162 sites, and is positive for a higher binding energy. A small v is a vacancy. This method missed its lab check: r²SCAN's shifts of hosts' atoms were a mean 56% off those measured for the same bonds at surfaces, at interfaces and in films, mostly too large at charged defects and too small at neutral ones, and its shifts of guests were 89% off. That of Si–H in silicon had the wrong sign, and no metal's line was checked."], "members": [{"member": "Al_Ti(-1)", "note": "The O is on or near a site of its own, 1.9 Å from the nearest part of the defect, and has 2 Ti at 1.90 Å and 1 Al at 1.92 Å.", "r²SCAN": -0.12, "HSE06": -0.17, "PBEsol": -0.1}, {"member": "Bi_Ti(+1)", "note": "The O is on or near a site of its own, 2.0 Å from the nearest part of the defect, and has 2 Ti at 1.93 to 2.01 Å and 1 Bi at 2.05 Å.", "r²SCAN": 0.37, "HSE06": 0.39, "PBEsol": 0.34}, {"member": "Bi_Ti(-1)", "note": "The O is on or near a site of its own, 2.3 Å from the nearest part of the defect, and has 2 Ti at 1.91 to 1.95 Å and 1 Bi at 2.30 Å.", "r²SCAN": -0.43, "HSE06": -0.5, "PBEsol": -0.37}, {"member": "Ge_Ti(0)", "note": "The O is on or near a site of its own, 1.9 Å from the nearest part of the defect, and has 1 Ge at 1.89 Å and 2 Ti at 1.92 to 2.03 Å.", "r²SCAN": 0.1, "HSE06": 0.07, "PBEsol": 0.1}, {"member": "Mg_Ti(-2)", "note": "The O is on or near a site of its own, 2.1 Å from the nearest part of the defect, and has 2 Ti at 1.86 to 1.87 Å and 1 Mg at 2.10 Å.", "r²SCAN": -0.44, "HSE06": -0.51, "PBEsol": -0.4}, {"member": "Mg_Ti(0)", "note": "The O is on or near a site of its own, 2.5 Å from the nearest part of the defect, and has 1 O at 1.51 Å and 2 Ti at 1.96 to 2.03 Å. In the search for starts, the same atoms had a lower state as another defect, so this one is metastable. With the hole the lowest empty level lies only 0.19 eV in PBEsol above the highest filled one, at this k-point. So some charge may have fallen towards that hole, or another final state may lie close by, and this shift is less sure.", "r²SCAN": 2.49, "HSE06": 2.68, "PBEsol": 2.35}, {"member": "Ni_Ti(0)", "note": "The O is on or near a site of its own, 1.9 Å from the nearest part of the defect, and has 1 Ni at 1.87 Å and 2 Ti at 1.94 Å. In the search for starts, the same atoms had a lower state as another defect, so this one is metastable.", "r²SCAN": 0.09, "HSE06": 0.08, "PBEsol": 0.12}, {"member": "Sb_Ti(+1)", "note": "The O is on or near a site of its own, 2.0 Å from the nearest part of the defect, and has 1 Sb at 1.98 Å and 2 Ti at 2.01 Å.", "r²SCAN": 0.45, "HSE06": 0.46, "PBEsol": 0.43}, {"member": "Sc_Ti(-1)", "note": "The O is on or near a site of its own, 2.1 Å from the nearest part of the defect, and has 2 Ti at 1.90 to 1.91 Å and 1 Sc at 2.12 Å.", "r²SCAN": -0.26, "HSE06": -0.3, "PBEsol": -0.23}, {"member": "Sn_Ti(0)", "note": "The O is on or near a site of its own, 2.1 Å from the nearest part of the defect, and has 2 Ti at 1.96 Å and 1 Sn at 2.06 Å.", "r²SCAN": -0.01, "HSE06": -0.04, "PBEsol": -0.01}, {"member": "V_Ti(+1)", "note": "The O is on or near a site of its own, 1.8 Å from the nearest part of the defect, and has 1 V at 1.79 Å and 2 Ti at 2.04 to 2.09 Å.", "r²SCAN": 0.24, "HSE06": 0.28, "PBEsol": 0.21}, {"member": "Y_Ti(-1)", "note": "The O is on or near a site of its own, 2.2 Å from the nearest part of the defect, and has 2 Ti at 1.91 to 1.93 Å and 1 Y at 2.24 Å.", "r²SCAN": -0.36, "HSE06": -0.4, "PBEsol": -0.31}, {"member": "Zn_Ti(-2)", "note": "The O is on or near a site of its own, 2.2 Å from the nearest part of the defect, and has 2 Ti at 1.86 Å and 1 Zn at 2.17 Å.", "r²SCAN": -0.51, "HSE06": -0.6, "PBEsol": -0.46}, {"member": "Zn_Ti(0)", "note": "The O is on or near a site of its own, 2.6 Å from the nearest part of the defect, and has 1 O at 1.52 Å and 2 Ti at 1.95 to 1.99 Å. In the search for starts, the same atoms had a lower state as another defect, so this one is metastable.", "r²SCAN": 2.48, "HSE06": 2.67, "PBEsol": 2.33}], "agreement": {"margin": 0.1, "all methods": {"on_each_member's_sign": {"agree": 10, "disagree": 0, "too_close_to_tell": 4}, "on_each_pair's_order": {"agree": 79, "disagree": 0, "too_close_to_tell": 12}}, "HSE06 against r²SCAN": {"on_each_member's_sign": {"agree": 11, "disagree": 0, "too_close_to_tell": 3}, "on_each_pair's_order": {"agree": 81, "disagree": 0, "too_close_to_tell": 10}, "mean_difference": 0.00143, "mean_absolute_difference_as_percent_of_the_mean_size": 10.5, "mean_absolute_difference_in_changes_between_members_as_percent_of_their_mean_size": 9.5}, "PBEsol against r²SCAN": {"on_each_member's_sign": {"agree": 10, "disagree": 0, "too_close_to_tell": 4}, "on_each_pair's_order": {"agree": 79, "disagree": 0, "too_close_to_tell": 12}, "mean_difference": -0.00643, "mean_absolute_difference_as_percent_of_the_mean_size": 7.8, "mean_absolute_difference_in_changes_between_members_as_percent_of_their_mean_size": 7.3}}}, {"quantity": "the Ti 2p shift of the defect's own Ti, or else of the one whose bonds it changes most, or if our count of bonds finds none, of the one within 5.5 Å that has the largest initial-state shift, against its own site in the perfect crystal (or, if it's on none, the mean of the sites), in eV", "methods_and_checks": ["Each is a ΔSCF shift in VASP, with a whole core hole, on r²SCAN's structure in a cell of 162 sites, and is positive for a higher binding energy. A small v is a vacancy. This method missed its lab check: r²SCAN's shifts of hosts' atoms were a mean 56% off those measured for the same bonds at surfaces, at interfaces and in films, mostly too large at charged defects and too small at neutral ones, and its shifts of guests were 89% off. That of Si–H in silicon had the wrong sign, and no metal's line was checked."], "members": [{"member": "Al_Ti(-1)", "note": "The Ti is on or near a site of its own, 3.7 Å from the nearest part of the defect, and has 6 O at 1.87 to 2.00 Å. It was chosen for its initial-state shift.", "r²SCAN": -0.13, "HSE06": -0.15, "PBEsol": -0.12}, {"member": "Bi_Ti(+1)", "note": "The Ti is on or near a site of its own, 4.9 Å from the nearest part of the defect, and has 6 O at 1.92 to 2.00 Å. It was chosen for its initial-state shift.", "r²SCAN": 0.08, "HSE06": 0.09, "PBEsol": 0.08}, {"member": "Bi_Ti(-1)", "note": "The Ti is on or near a site of its own, 3.2 Å from the nearest part of the defect, and has 6 O at 1.91 to 2.01 Å. It was chosen for its initial-state shift.", "r²SCAN": -0.57, "HSE06": -0.64, "PBEsol": -0.49}, {"member": "Ge_Ti(0)", "note": "The Ti is on or near a site of its own, 3.0 Å from the nearest part of the defect, and has 6 O at 1.91 to 2.03 Å. It was chosen for its initial-state shift.", "r²SCAN": -0.04, "HSE06": -0.05, "PBEsol": -0.04}, {"member": "Mg_Ti(-2)", "note": "The Ti is on or near a site of its own, 3.0 Å from the nearest part of the defect, and has 6 O at 1.87 to 2.04 Å. It was chosen for its initial-state shift.", "r²SCAN": -0.29, "HSE06": -0.33, "PBEsol": -0.26}, {"member": "Mg_Ti(0)", "note": "The Ti is on or near a site of its own, 3.2 Å from the nearest part of the defect, and has 6 O at 1.78 to 2.03 Å. It was chosen for its initial-state shift. In the search for starts, the same atoms had a lower state as another defect, so this one is metastable.", "r²SCAN": -0.27, "HSE06": -0.3, "PBEsol": -0.26}, {"member": "Ni_Ti(0)", "note": "The Ti is on or near a site of its own, 3.0 Å from the nearest part of the defect, and has 6 O at 1.91 to 2.01 Å. It was chosen for its initial-state shift. In the search for starts, the same atoms had a lower state as another defect, so this one is metastable.", "r²SCAN": -0.08, "HSE06": -0.06, "PBEsol": -0.1}, {"member": "Sc_Ti(-1)", "note": "The Ti is on or near a site of its own, 3.1 Å from the nearest part of the defect, and has 6 O at 1.91 to 2.01 Å. It was chosen for its initial-state shift.", "r²SCAN": -0.14, "HSE06": -0.16, "PBEsol": -0.12}, {"member": "Sn_Ti(0)", "note": "The Ti is on or near a site of its own, 3.8 Å from the nearest part of the defect, and has 6 O at 1.90 to 2.01 Å. It was chosen for its initial-state shift.", "r²SCAN": -0.03, "HSE06": -0.04, "PBEsol": -0.03}, {"member": "V_Ti(+1)", "note": "The Ti is on or near a site of its own, 3.0 Å from the nearest part of the defect, and has 6 O at 1.91 to 2.09 Å. It was chosen for its initial-state shift.", "r²SCAN": 0.09, "HSE06": 0.1, "PBEsol": 0.07}, {"member": "Y_Ti(-1)", "note": "The Ti is on or near a site of its own, 3.1 Å from the nearest part of the defect, and has 6 O at 1.91 to 2.00 Å. It was chosen for its initial-state shift.", "r²SCAN": -0.18, "HSE06": -0.2, "PBEsol": -0.16}, {"member": "Zn_Ti(-2)", "note": "The Ti is on or near a site of its own, 3.0 Å from the nearest part of the defect, and has 6 O at 1.86 to 2.03 Å. It was chosen for its initial-state shift.", "r²SCAN": -0.34, "HSE06": -0.37, "PBEsol": -0.31}, {"member": "Zn_Ti(0)", "note": "The Ti is on or near a site of its own, 3.2 Å from the nearest part of the defect, and has 6 O at 1.78 to 2.04 Å. It was chosen for its initial-state shift. In the search for starts, the same atoms had a lower state as another defect, so this one is metastable.", "r²SCAN": -0.34, "HSE06": -0.36, "PBEsol": -0.33}], "agreement": {"margin": 0.1, "all methods": {"on_each_member's_sign": {"agree": 8, "disagree": 0, "too_close_to_tell": 5}, "on_each_pair's_order": {"agree": 55, "disagree": 0, "too_close_to_tell": 23}}, "HSE06 against r²SCAN": {"on_each_member's_sign": {"agree": 8, "disagree": 0, "too_close_to_tell": 5}, "on_each_pair's_order": {"agree": 58, "disagree": 0, "too_close_to_tell": 20}, "mean_difference": -0.0177, "mean_absolute_difference_as_percent_of_the_mean_size": 12.0, "mean_absolute_difference_in_changes_between_members_as_percent_of_their_mean_size": 12.1}, "PBEsol against r²SCAN": {"on_each_member's_sign": {"agree": 8, "disagree": 0, "too_close_to_tell": 5}, "on_each_pair's_order": {"agree": 55, "disagree": 0, "too_close_to_tell": 23}, "mean_difference": 0.0131, "mean_absolute_difference_as_percent_of_the_mean_size": 9.7, "mean_absolute_difference_in_changes_between_members_as_percent_of_their_mean_size": 12.6}}}]}